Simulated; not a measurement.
{"film": "amorphous Ga–Zn oxide (Ga:Zn = 1:5)", "defect": "one F in place of an O", "series": "F atoms in place of O in amorphous Ga–Zn oxide (Ga:Zn = 1:5), from site to site", "method": "Plane-wave PAW DFT in our DFT code, at the one k-point (¼, ¼, ¼) and at the film's own fixed lattice. r²SCAN found the structures, with the middle of a smooth cutoff at 330 eV in the searches and then at 540 eV. HSE06, DD-PBE0 and HISS are single points at those structures, at 510 eV. DD-PBE0 has 1/ε∞ = 0.288 of exact exchange, by the film's calculated ε∞, and HISS is a double range-separated hybrid. An even number of electrons was relaxed without spin, and then tested for a lower magnetic state in r²SCAN, but not in the hybrids. \"HSE06, relaxed\" is no single point, but has each structure converged again in HSE06. At each charge DFT relaxed starting structures about the site. Where a first round of those gave a form of the wanted sort, with an even number of electrons, a learned potential proposed more. The lowest form of that sort was taken, which needn't be the lowest in the cell. Where hops were searched, it then settled, step by step, into any lower minimum that it reaches with its charge kept, either over less than 0.2 eV or, if that minimum is no hop away, by a way no higher than its lowest hop. The film wasn't annealed about it. At +1 it's the ion F⁻ at the chosen O's site, or within 2.5 Å of it. At −1, r²SCAN searched for a form that traps two further electrons on metals, of which one lies within 4.2 Å of that site or of the ion. Where there is none, or the level (+1/−1) lies over the conduction edge, it's a shallow donor as far as this search shows, and any such trap is at most metastable. Its starts had the ion at or beside its site, so that form and level are for an ion that has had no time to diffuse away. Parting into a neutral vacancy and a distant ion is often lower, and is estimated apart, where both were calculated. That adds the vacancy's formation energy to that of the added ion that is its cell's lowest in r²SCAN, with no interaction or barrier. Charge 0 wasn't searched, since all three traps of one electron that we tested gave it to the band in a larger cell. A hop moves the defect by over 1.5 Å, or changes which anions are bonded to each other. It keeps its charge all the way, and in r²SCAN has a barrier back of at least 0.15 eV. Ways on which the charge leaves for a band weren't aimed at, and don't count. A move of under 2.5 Å counts only if the ion both loses a metal and gains one. Changing places with an O was hardly searched. A hop may only cross the void that it's in, and leaving that can take several times as much, so the lowest doesn't show how mobile it is. Its hops were aimed at places between the film's atoms. Most leave its own site vacant, though an O may move in. Those by way of a second vacancy, which may be far lower, weren't searched. A hop's barrier is r²SCAN's highest saddle over the start, with no zero-point energy or correction for images. Where it has several, those within 0.1 eV of that one were tested too, and some lower ones, as where its prefactor is large. Its rate adds the waiting time over any of them that lengthens the wait by a quarter or more in some method. An untested one may still be the slowest. A rate is along that one way, and counts no time in any minimum but the start. A hop's end may fall further. A single hop may be undone, so these aren't the activation energies of diffusion. Climbing-image nudged elastic bands (NEBs) ran towards the likeliest neighbouring minima. A saddle was sought at each hump, and any that converged was relaxed down both sides, until saddles, or NEBs with no hump, joined the two ends, or a few rounds had run. The lowest hops found are given, with each sort of end in turn. Rates are from harmonic transition-state theory with quantum modes and no thermal expansion, times Skodje and Truhlar's tunnelling factor for a parabolic barrier. A prefactor is one saddle's rate divided by exp(−barrier/kT), so it includes the zero-point energy, which the barrier leaves out. Every method's rate has r²SCAN's prefactor, in which any other mode within 15 cm⁻¹ of zero counts as 15. The modes are the whole cell's, at the lower cutoff. Structures and charges are r²SCAN's. A way that was still unjoined after a few rounds of NEBs was dropped, unless those put it under every joined hop, in which case more were run. In, Ga and Zn count as bonded to O, F or N within 2.65, 2.35 and 2.5 Å, and to Cl within 0.35 more. Two anions are bonded within 2.1 Å, or 2.3 with Cl. A metal's count of O leaves out an added O₂. Its bond to O is broken or made if it passes that length by 0.15 Å on both sides.", "film's_making": "The film is modelled by 7 cubic, periodic and stoichiometric cells of 150 atoms, with no surface and no hydrogen of their own. A learned potential cooled each from a melt, at 30 K/ps from 1,900 to 700 K, at no pressure. Most compositions were cooled more slowly, but those like this one then tend to crystallise. 1 more of this film's cells was dropped for beginning to crystallise. r²SCAN relaxed the cells to zero pressure, though a cube keeps a shear stress of about 1 GPa, and aged them: it put a vacancy (neutral, and +2) or a proton at each O, or a hydride beside each metal atom, relaxed, undid that and relaxed again, and kept any form that was over 0.04 eV lower with no O–O or metal–metal bond. A wider search can still find lower ones. A sputtered or ALD film isn't made so, and its structure may differ.", "known_errors": "At 14 sites of seven such defects in two compositions, r²SCAN's search was repeated with about twice the starts and paths. Two, of F and Cl in an O's place, found lower starts and hadn't ended. Of the others' 14 lowest barriers, eight stayed within 0.05 eV, and six fell, by 3 to 23%, so a lower hop is often missed. Converged again in cells four times as large, in r²SCAN at the lower cutoff, 13 barriers moved by 0.06 eV (root mean square; 4% of their mean), and one of them by about 20%. Another, which moves 26 atoms, didn't converge there. At the same structures, 94 r²SCAN barriers, none of them O₂'s, differed in VASP by 0.05 eV (root mean square; 4% of their mean), and the oxide ion's by 9%. Against the RPA at the same structures, 131 barriers of F, Cl, N₂ and the oxide ion differed by 8% in r²SCAN, 4% in HSE06, 5% in DD-PBE0 and 14% in HISS (root mean squares, over their mean of 1.3 eV). These defects' prefactors weren't tested, and nor was the harmonic approximation.", "lab_check": "We know of no measured barrier or rate that is surely this defect's, so these values are unchecked.", "cell": {"atoms": "Ga12 Zn60 O78", "side_Å": 12.43, "film's_density_g/cm³": 5.27}, "site": "cell 1, site 86 (Ga2Zn), an O that was chosen at random, apart from its cell's others", "charges": [{"charge": "+1", "start": {"it_is": "a fluoride ion", "its_anions": [{"atom": "F", "its_metals_(and_how_many_O_each_has)": "Ga at 1.81 Å (3 O), Zn at 2.01 Å (3 O)", "Bader_charge_e": -0.78}]}, "search": "108 relaxations at neighbouring places, 59 NEBs and 72 saddles, some of which may be the same", "hops": [{"hop": "F moves to another place", "its_move_Å": 3.1, "its_metals": {"kept": "Zn", "lost": "Ga", "gained": "Ga"}, "from_its_site_at_the_start_and_the_end_Å": [0.2, 3.1], "an_O_ends_within_1_Å_of_where_it_was": false, "saddles_on_the_way": 2, "film's_change": {"furthest_move": "F by 3.10 Å", "move_over_0.5_Å": "1 F, 3 O and 1 Ga", "bonds_broken": "2 Zn–O", "bonds_made": "1 Ga–O and 1 Zn–O"}, "saddle": {"its_unstable_mode_moves_most": "O", "its_anions": [{"atom": "F", "its_metals_(and_how_many_O_each_has)": "Ga at 1.92 Å (3 O), Zn at 2.14 Å (3 O), Zn at 2.41 Å (4 O)", "Bader_charge_e": -0.79}], "moving_O's_metals": "Zn at 1.90 Å (3 O), Zn at 1.96 Å (4 O), Zn at 1.96 Å (4 O)", "atoms_within_3.5_Å_of_the_moving_O_xyz": "O 0.00 0.00 0.00; Zn 1.03 1.59 0.17; Zn 1.03 -1.34 0.99; Zn -0.69 -0.50 -1.76; Ga -1.96 1.43 -0.02; F -0.58 2.26 -1.07; O 1.91 1.02 1.83; O -2.52 0.34 -1.47; O -1.02 -2.42 -1.63; O -2.90 0.37 1.16; O 0.35 -0.09 -3.34; O 0.83 -1.60 2.84; O 3.10 -1.50 0.54", "imaginary_wavenumber_cm⁻¹": 70}, "end": {"it_is": "a fluoride ion", "its_anions": [{"atom": "F", "its_metals_(and_how_many_O_each_has)": "Ga at 1.94 Å (4 O), Zn at 2.31 Å (3 O)", "Bader_charge_e": -0.81}]}, "end_over_the_start_eV": {"r²SCAN": 0.72, "HSE06": 0.82, "DD-PBE0": 0.86, "HISS": 0.98, "HSE06, relaxed": 0.82}, "barrier_eV": {"r²SCAN": 1.07, "HSE06": 1.18, "DD-PBE0": 1.21, "HISS": 1.32, "HSE06, relaxed": 1.18}, "barrier's_range_across_methods": {"eV": 0.25, "percent_of_their_mean": 21}, "zero-point_change_eV": -0.03, "other_saddles_that_slow_it": [{"over_r²SCAN's_highest_eV": {"r²SCAN": -0.02, "HSE06": -0.01, "DD-PBE0": 0.0, "HISS": 0.04}, "imaginary_wavenumber_cm⁻¹": 40, "zero-point_change_eV": -0.06, "prefactor_THz": {"100 °C": 63.0, "250 °C": 51.0, "400 °C": 47.0}}], "rates": {"100 °C": {"prefactor_THz": 9.9, "log10_of_the_rate_per_second": {"r²SCAN": -1.5, "HSE06": -2.9, "DD-PBE0": -3.5, "HISS": -5.0, "HSE06, relaxed": -3.0}, "range_in_decades": 3.4}, "250 °C": {"prefactor_THz": 8.9, "log10_of_the_rate_per_second": {"r²SCAN": 2.6, "HSE06": 1.6, "DD-PBE0": 1.2, "HISS": 0.1, "HSE06, relaxed": 1.5}, "range_in_decades": 2.5}, "400 °C": {"prefactor_THz": 8.5, "log10_of_the_rate_per_second": {"r²SCAN": 4.9, "HSE06": 4.1, "DD-PBE0": 3.8, "HISS": 2.9, "HSE06, relaxed": 4.0}, "range_in_decades": 1.9}}, "notes": ["Its rates count the other saddle given too, while the barrier and the prefactor beside them are those of r²SCAN's highest alone. A height over it is from single points at both saddles, as the search left them, with spin tested only at a narrow gap. Relaxed HSE06 takes HSE06's."]}], "barriers_of_the_other_hops_that_were_found,_in_r²SCAN_at_the_lower_cutoff_eV": [1.46, 1.67, 2.1, 2.68], "notes": ["While its hops were searched, it settled 1.02 eV under the first search's lowest form, in r²SCAN, and they start from there.", "r²SCAN's search also met a minimum 0.35 eV under the start, with the defect 3.0 Å away and 15 of the atoms moved by over 0.5 Å. That may be a gain of the film's own."]}], "note_on_the_runs": "A run of rough relaxations has up to four, with the time of all and the steps of the longest.", "run_times": ["rough r²SCAN relaxations of a search, in our DFT code, 30 runs (150 atoms): 174 to 2,206 s each on 4 vCPUs (AMD EPYC, AMD EPYC 9755, Intel Xeon).", "rough r²SCAN bands, with their saddles and descents, in our DFT code, 59 runs (150 atoms): 147 to 6,395 s each on 4 vCPUs (AMD EPYC, AMD EPYC 9755, Intel Xeon).", "r²SCAN saddle search and single point, in our DFT code (150 atoms): 226 s on 8 vCPUs (Intel Xeon).", "single points in HSE06, DD-PBE0, HISS, with the search for lower states, in our DFT code, 2 runs (150 atoms): 36 to 37 s each on one H100.", "HSE06 saddle search and single point, in our DFT code (150 atoms): 22 s on one H100.", "r²SCAN relaxation and single point, in our DFT code (150 atoms): 205 s on 8 vCPUs (Intel Xeon).", "HSE06 relaxation and single point, in our DFT code (150 atoms): 21 s on one H100.", "the whole cell's rough r²SCAN force constants, by finite differences, in our DFT code, 3 runs (150 atoms): 154 to 193 s each on one H100.", "single points in r²SCAN, HSE06, DD-PBE0, HISS, with the search for lower states, in our DFT code, 2 runs (150 atoms): 42 to 60 s each on one H100."]}